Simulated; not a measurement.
{"title": "Diffusion of Rh through Ta₂C, as an interstitial", "series": ["Guests in Ta₂C, between the sites", "Rh in conducting carbides, between the sites"], "method": "Plane-wave PAW DFT in our DFT code, in a neutral periodic cell of the ideal crystal, of fixed size, at 0 K, with no zero-point energy or spin–orbit coupling. The learned potentials PET-MAD-S 1.6 and PET-OMat-S 1.0 proposed starting structures, and give none of the values. r²SCAN relaxed them with quicker settings: a 2×2×2 k-mesh, a smearing of 0.2 eV, coarser grids, larger cores for a host's late metals, and plane waves that fade out around 390 eV. r²SCAN's energies are single points at those structures, on a 6×6×6 mesh (interpolated from a coarser one) with that cutoff at 450 eV and a search for lower electronic and magnetic states, and are extrapolated from a smearing of 0.1 eV to none. PBEsol, RPBE and optB86b-vdW gave single points on the coarse mesh, with spin only where r²SCAN has moments and with those structures stretched to each one's own lattice, and take r²SCAN's correction for the mesh. Tantalum has 13 valence electrons.", "search": "As the barrier was high, each potential led a search of its own. In the one that is kept, the potential found 19 forms and tried 114 paths between them. Over both, r²SCAN made 45 relaxations, screened the saddles that could matter by single points, and made 29 climbing-image elastic bands, from bent starts. No saddle's vibrations were calculated. The search lets the guest push out a host atom that stays near, but adds no other defect to the ideal crystal. This is diffusion through the perfect lattice, while in a real film grain boundaries are often much faster.", "definitions": "The migration barrier is the highest saddle of the lowest path found on which the guest can travel without end, over the defect's lowest form. The highest saddle over the guest's own element is the solution energy plus the barrier. The guest comes from face-centred cubic Rh. The host's formation energy takes its carbon from diamond. A relaxation volume is by how much the defect would swell the crystal at a fixed shape (which the bulk modulus also assumes), and directions are on the conventional cell's three axes.", "known_errors": "Interstitials' barriers in compounds haven't been checked against measurements. In tests, a final mesh 1.6 times as dense moved 9 barriers by 0.01 eV on average (0.4% of their size, and 0.03 eV at most), and 21 vacancies' formation energies by 0.03 eV on average (1.4% of their size, and 0.13 eV at most). Cells of twice the size moved 14 barriers by 0.09 eV on average (3.0% of their size, and 0.39 eV at most), and 12 vacancies' formation energies by 0.07 eV on average (2.3% of their size, and 0.29 eV at most). VASP in our DFT code's place moved 7 barriers by 0.01 eV on average (0.3% of their size, and 0.02 eV at most), and 4 vacancies' formation energies by 0.01 eV on average (0.3% of their size, and 0.02 eV at most). The search can miss a lower path or form. Of 53 routes that a test searched again, twice as hard and with other potentials, 4 ended with a saddle or a resting form over 0.1 eV lower, and 2 with one that much higher, by up to 23% of the barrier. ", "host": {"name": "Ta₂C", "structure": "anti-CdI₂ type", "space_group": "P-3m1 (164)", "r²SCAN lattice constants, Å": [3.11, 3.11, 4.942], "r²SCAN bulk modulus, GPa": 270, "supercell": "108 sites, at least 11.85 Å from their images", "formation energy, eV per atom": {"r²SCAN": -0.73, "PBEsol": -0.67, "RPBE": -0.66, "optB86b-vdW": -0.66}, "r²SCAN mean Bader charges, e": {"Ta": 1.0, "C": -2.01}, "r²SCAN chemical potentials, in eV from the pure elements'": {"Ta-rich": {"Ta": 0.0, "C": -2.19}, "C-rich": {"Ta": -1.1, "C": 0.0}}}, "values": {"migration barrier, eV": {"r²SCAN": 3.32, "PBEsol": 3.5, "RPBE": 3.3, "optB86b-vdW": 3.39}, "solution energy, eV": {"r²SCAN": 5.25, "PBEsol": 4.92, "RPBE": 4.93, "optB86b-vdW": 4.91}, "highest saddle over the guest's own element, eV": {"r²SCAN": 8.57, "PBEsol": 8.42, "RPBE": 8.23, "optB86b-vdW": 8.3}, "directions": "That barrier is for travel within the (0 0 1) plane or any equivalent.", "migration barrier in all three dimensions (an upper bound), eV": {"r²SCAN": 3.94, "PBEsol": 3.79, "RPBE": 3.66, "optB86b-vdW": 3.71}, "agreement": "r²SCAN, PBEsol, RPBE and optB86b-vdW put the migration barrier from 3.30 to 3.50 eV, a spread of 6% of r²SCAN's value."}, "rates": {"about": "Each is log₁₀ of a rate in s⁻¹, as ν exp(−E/kT) with that functional's energy. ν is 4.5 THz, the frequency in a sine-shaped well of the limiting hop's r²SCAN height, length and mass. That leaves out the entropy and the number of equivalent hops, which can add two or more decades, and an error of 0.1 eV is 0.75 decades at 400 °C.", "one interstitial's passages over the highest saddle": {"100 °C": {"r²SCAN": -32.2, "PBEsol": -34.6, "RPBE": -31.9, "optB86b-vdW": -33.1}, "400 °C": {"r²SCAN": -12.2, "PBEsol": -13.6, "RPBE": -12.0, "optB86b-vdW": -12.7}, "800 °C": {"r²SCAN": -2.9, "PBEsol": -3.8, "RPBE": -2.8, "optB86b-vdW": -3.3}}}, "the lowest form, in r²SCAN": {"form": "The guest lies off the sites, 1.3 Å from the nearest. Empty or shared site: C (1.3 Å from the guest). An atom of C (3.6 Å from the guest) lies off the sites, 2.14 Å from an atom of Ta.", "guest's nearest atoms' distances, Å": {"Ta": [2.29, 2.29, 2.29]}, "guest's Bader charge, e": -1.67, "guest's Bader volume, Å³": 19.0, "guest's moment, μB": 0.0, "relaxation volume, Å³": 19.3, "atoms around the guest (x y z from it, Å)": "Ta 1.98 -1.14 0.03; Ta 0.00 2.29 0.03; Ta -1.98 -1.14 0.03; Ta 0.00 -1.78 2.38; Ta -1.54 0.89 2.38; Ta 1.54 0.89 2.38; Ta 0.00 -1.79 -2.44; Ta 1.55 0.89 -2.44; Ta -1.55 0.89 -2.44; C -1.60 -2.76 -1.29; C 1.60 -2.76 -1.29; C 3.19 0.00 -1.29; C 1.59 2.77 -1.29; C -3.20 0.00 -1.29; C -1.59 2.77 -1.29"}, "the highest saddle, in r²SCAN": {"on a hop in which": "the guest moves 1.98 Å and an atom of Ta moves 1.01 Å", "guest's nearest atoms' distances, Å": {"C": [2.02, 2.33], "Ta": [2.16, 2.32, 2.57, 2.58]}, "guest's Bader charge, e": -0.92, "guest's Bader volume, Å³": 15.7, "guest's moment, μB": 0.0, "relaxation volume, Å³": 22.9, "atoms around the guest (x y z from it, Å)": "C -0.87 -1.00 -1.53; Ta -1.46 1.56 0.26; Ta 0.91 -2.13 -0.04; C 0.69 1.81 -1.30; Ta 2.39 0.94 -0.08; Ta 0.77 0.06 2.46; Ta 0.74 0.00 -2.61; C 2.31 -0.92 -1.33; Ta -2.34 -1.75 -0.13; Ta -2.39 0.02 2.42"}, "path": {"about": "Energies here are r²SCAN's with the quicker settings, over form A, which is the lowest with the final ones. These hops can be repeated without end, and each round advances the guest by 3.11 Å along [0 1 0] on average.", "forms": {"A": {"energy, eV": 0.0, "form": "The guest lies off the sites, 1.3 Å from the nearest. Empty or shared site: C (1.3 Å from the guest). An atom of C (3.6 Å from the guest) lies off the sites, 2.14 Å from an atom of Ta."}, "B": {"energy, eV": 0.87, "form": "The guest lies off the sites, 1.77 Å from the nearest."}, "C": {"energy, eV": 3.21, "form": "The guest lies off the sites, 1.08 Å from the nearest. Empty or shared site: Ta (1.1 Å from the guest). An atom of Ta (2.2 Å from the guest) lies off the sites, 2.08 Å from an atom of C."}}, "hops": [{"from": "B", "to": "C", "in which": "the guest moves 1.98 Å and an atom of Ta moves 1.01 Å", "top, eV": 3.31}, {"from": "C", "to": "B", "in which": "the guest moves 1.98 Å and an atom of Ta moves 1.01 Å", "top, eV": 3.31}]}, "run_times": ["r²SCAN relaxation of the perfect supercell, in our DFT code (108 atoms): 64 s on 16 vCPUs (AMD EPYC).", "r²SCAN single points at the full cutoff, on the fine mesh with a search for lower electronic states, and on the coarse mesh, in our DFT code (108 atoms): 654 s on 16 vCPUs (AMD EPYC).", "single points in PBEsol, RPBE, optB86b-vdW, in our DFT code (108 atoms): 95 s on 8 vCPUs (AMD EPYC).", "relaxations of a reference crystal or molecule in each functional, in our DFT code, 8 runs (1 to 8 atoms): 5 to 25 s each on 8 vCPUs (AMD EPYC).", "a search for forms and paths with the learned potential PET-OMat-S 1.0, which only proposes structures, 2 runs (109 atoms): 1,476 to 2,151 s each on 8 vCPUs (AMD EPYC).", "a stretch of the search for the lowest path, which is many r²SCAN relaxations and elastic bands, in our DFT code, 2 runs (109 atoms): 268 to 491 s each on one H100.", "a search for forms and paths with the learned potential PET-MAD-S 1.6, which only proposes structures (109 atoms): 3,006 s on 8 vCPUs (AMD EPYC).", "r²SCAN single points at the full cutoff, on the fine mesh with a search for lower electronic states, and on the coarse mesh, in our DFT code, 3 runs (109 atoms): 31 to 37 s each on one H100.", "single points in PBEsol, RPBE, optB86b-vdW, in our DFT code (109 atoms): 18 s on one H100."]}